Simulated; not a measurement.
{"property": "migration barrier, by several methods", "host": "SiGe", "host_structure": "ordered zinc-blende", "defect": "interstitial Sn", "charge": 0, "unpaired_electrons": 0, "definition": "The highest point of the lowest path that was found on which the guest can travel without end in at least one direction, counted from the defect's lowest form (a form is a relaxed local minimum), at a fixed charge and spin. As for diffusion in equilibrium, the path needn't pass through that form, though a guest that starts there has to get out of it first. The guest may take a host atom's site while that atom stays beside it (within 3.3 Å for the lowest form, unless the path has a lower one, and about 4.7 Å on the way, or 0.3 Å more in the larger cell). It leaves out the energy to form the defect, and any trapping at others. That path is r²SCAN's, for travel in all three dimensions, to within about 0.05 eV. A rough first look in r²SCAN tried the charges +4, +2 and 0, and set aside +4, for which it had no lowest form that held its carriers. This one was taken as the lowest of the rest over part of the gap. It needn't be the stable one at a given Fermi level.", "in_every_method": "The structures are r²SCAN's, in fixed supercells on the host's r²SCAN lattice, and the other methods' values are at those. A method shares the doubts of those that it builds on. There is no zero-point, thermal or spin–orbit term, and the two functionals have no added dispersion term. The values are for supercells with no spin polarisation, and a state with opposite moments on two parts of the defect can be lower.", "check_against_measurements": "The measured barriers were of guests and vacancies, mostly in silicon, all under 2.1 eV, and none of a halogen. RPA+ and CCSD(T) came no nearer than r²SCAN. The search can miss a lower form or path, which no later method would mend, and a measured barrier can include trapping or be along a harder direction.", "methods": [{"method": "r²SCAN", "program": "dft", "how": "Plane-wave PAW DFT, on the host's r²SCAN lattice, with the supercell fixed and all atoms free. Forms were relaxed from many starts and joined by climbing-image elastic bands, in r²SCAN at 420 eV, in 64 sites with 2×2×2 k-points. The search then went on from its low forms and hops in 216 sites with one mean-value k-point. In all it took 228 relaxations and 177 bands in r²SCAN. r²SCAN's barrier is from single points on the deciding structures, at 520 eV with 2×2×2 k-points. Those runs were made earlier, and aren't among the times below.", "known_error": "It missed 20 measured barriers in covalent semiconductors by 0.11 eV on average (at worst 0.75 too low).", "barrier_eV": 1.19}, {"method": "HSE06", "program": "dft", "how": "r²SCAN's value, plus the change from r²SCAN to HSE06 in self-consistent single points, in 64 sites at 520 eV with 2×2×2 k-points.", "known_error": "It missed 20 measured barriers in covalent semiconductors by 0.14 eV on average (at worst 0.76 too low).", "barrier_eV": 1.21}, {"method": "RPA+ on r²SCAN's orbitals", "program": "dft", "how": "r²SCAN's value, plus the change from r²SCAN to exact exchange with random-phase correlation and a local short-range correction, evaluated once on r²SCAN's orbitals. That is for the whole cell of 64 sites at 500 eV, without the cores' correlation, at the one k-point (½, ½, 0).", "known_error": "It missed 19 measured barriers in covalent semiconductors by 0.11 eV on average (at worst 0.78 too low). Another k-point moved its change by up to 0.24 eV in a test with a small gap, and by 0.03 or less in four others.", "doubts": ["Some of these results are doubtful; see the notes after them."], "barrier_eV": 1.11, "each_run_with_its_scf": ["17.6 minutes on 32 vCPUs, with 18 GiB", "17.3 minutes on 32 vCPUs, with 18 GiB"], "notes_on_the_results": {"doubts": ["r²SCAN's gap at that k-point is only 0.36 eV in one structure, and the RPA is unsure at small gaps."]}}, {"method": "RPA+ on HSE06's orbitals", "program": "dft", "how": "HSE06's value, plus the change from HSE06 to exact exchange with random-phase correlation and a local short-range correction, evaluated once on HSE06's orbitals. That is for the whole cell of 64 sites at 500 eV, without the cores' correlation, at the one k-point (½, ½, 0).", "known_error": "It missed 20 measured barriers in covalent semiconductors by 0.11 eV on average (at worst 0.77 too low). Other k-points moved its change by up to 0.05 eV in five hops in Si and Ge.", "barrier_eV": 1.12, "each_run_with_its_scf": ["20.2 minutes on 32 vCPUs, with 24 GiB", "20.2 minutes on 32 vCPUs, with 24 GiB"]}, {"method": "CCSD(T) embedded in RPA+", "program": "dft", "how": "The value in RPA+ on HSE06's orbitals, plus the change when coupled cluster with singles, doubles and perturbative triples replaces it for a region around the defect, in the same cell and at the same k-point. It keeps about 8 to 11 virtual natural orbitals for each occupied one, with an MP2 correction for more. The rest of the crystal stays in RPA+.", "known_error": "It missed 20 measured barriers in covalent semiconductors by 0.11 eV on average (at worst 0.73 too low). A larger region or more virtual orbitals moved it by up to 0.03 eV in five simple closed-shell hops.", "why_null": "It wasn't run, since a region of whole shells, with all the nearest neighbours of the atoms that change, would have over about 48 occupied orbitals, the limit that was set for these machines' memory.", "barrier_eV": null}], "structures": {"about": "r²SCAN's places in the smaller cell, in Å, of the atoms near the change, at the minimum and then at the saddle, where like atoms are paired by nearness. The saddle needn't lie beside the minimum, so the arrows needn't show a single hop, and an atom's periodic image may be nearer to the guest than the place that is shown.", "unit_cell_ang": [[5.545, 0.0, 0.0], [0.0, 5.545, 0.0], [0.0, 0.0, 5.545]], "supercell_ang": [[0.0, 0.0, 11.09], [11.09, 0.0, 0.0], [0.0, 11.09, 0.0]], "atoms": ["Sn 0.00 0.00 0.00 → 0.16 0.92 1.43", "Si 1.41 -1.58 -1.49 → -0.23 -0.44 -0.53", "Si 2.06 -0.85 -3.72 → 2.84 0.00 -2.87", "Ge 1.53 1.51 1.44 → 2.31 2.25 2.08", "Ge 2.04 0.89 -1.95 → 1.54 -1.52 -1.59", "Si 0.01 -2.82 -2.86 → 0.02 -2.82 -2.87", "Si 2.83 -2.79 -0.08 → 2.83 -2.81 -0.05", "Si 2.89 2.87 0.02 → 2.89 2.84 -0.12", "Ge 4.26 -1.45 -4.27 → 4.20 -1.40 -4.25", "Si 2.82 0.00 2.74 → 2.82 -0.01 2.77", "Si 0.02 2.79 2.75 → -0.04 2.97 2.95", "Ge -1.48 1.47 -1.53 → -1.44 1.36 -1.54", "Ge 1.30 1.50 -4.38 → 1.43 1.38 -4.22", "Ge 4.31 1.48 -1.34 → 4.20 1.36 -1.44", "Ge -1.48 -1.52 1.46 → -1.47 -1.56 1.27", "Si 2.84 -2.82 -5.64 → 2.77 -2.76 -5.62", "Ge 4.22 4.22 1.40 → 4.28 4.22 1.28", "Si 0.03 2.81 -2.80 → 0.03 2.75 -2.84", "Si 0.02 -0.07 -5.63 → 0.01 0.01 -5.57", "Ge 4.21 1.37 4.10 → 4.24 1.35 4.17", "Ge 1.40 4.19 4.11 → 1.48 4.29 4.22", "Si -2.79 -0.01 2.74 → -2.66 0.01 2.69", "Ge -1.37 1.36 4.09 → -1.42 1.43 4.21"]}, "run_times": ["r²SCAN single point, in the DFT code, 2 runs (65 atoms): 22 to 23 s each on 16 vCPUs (AMD EPYC).", "HSE06 single point, in the DFT code, 2 runs (65 atoms): 134 s each on 16 vCPUs (AMD EPYC).", "RPA+ single point on r²SCAN's orbitals, in the DFT code, 2 runs (65 atoms): 1,040 to 1,058 s each on 32 vCPUs (AMD EPYC).", "RPA+ single point on HSE06's orbitals, in the DFT code, 2 runs (65 atoms): 1,212 to 1,214 s each on 32 vCPUs (AMD EPYC)."]}